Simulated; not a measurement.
{"title": "Ordered monolayers of R–COOH (R = 1H,1H,2H,2H-perfluorodecyl) on bare rutile GeO₂(110)", "method": "Plane-wave PAW DFT in VASP 6.6.1, at 0 K with no vibrations. rev-vdW-DF2 relaxed the structures, and r²SCAN+rVV10, optB88-vdW and BEEF-vdW are single points on those. The three vdW-DFs use VASP's recommended PAW datasets at 500 eV, and r²SCAN+rVV10 harder ones at 600 eV. The single points have real-space projectors, a dipole correction and on a metal a finer mesh of k-points than the relaxations. Smearing is Gaussian, of 0.15 eV on a metal and otherwise 0.03, and energies are extrapolated to none. At each density, rigid molecules with extended chains were packed from random starts, the learned potential PET-MAD-S with D3 relaxed and varied the best of those, and DFT relaxed the lowest few. The free molecule is the lowest of up to four conformers, with its chain extended. A second search on the potential began from the lowest arrangements of the heads and their protons that it had found with ethyl tails. Where a layer seemed to lie too high it had a further start, which was built from a like layer with another tail or on a like face, or came from a longer search on the potential.", "known_errors": "This kind of calculation missed our marks against measured monolayers, each of which was compared at its measured density, or else at the one with the lowest energy per molecule. For 33 layers the change of work function was off by 0.5 to 0.6 eV (69 to 87%, by the functional), mostly too negative, which is about as poor as guessing one value. Only 8 of those were measured from a clean face, and there rev-vdW-DF2 was off by 0.4 eV (56%). The tilts of 22 were off by 23° (109%), mostly too large. The thicknesses of 13 were off by 18%, and the densities of 18 by 19%, both mostly too small. The energies are unchecked. A second, harder search of 55 random layers found a packing over 0.1 eV lower for 3 of them, by up to 0.3 eV (16%). It moved their changes of work function, which depend strongly on the packing, by about 0.14 eV (12%) on average, and by up to 1.6 eV. Finer k-points moved 16 layers' energies by at most 0.02 eV (0.3% on average). The layer is a perfect crystal with at most three molecules in its cell, on a flat face. So small a cell can space the heads unevenly, which overstates a layer's crowding. A real layer has disordered chains, domains and pinholes, and may rebuild the face, as thiolates do on Cu, Ag and Au by binding adatoms. The search started from the stated form of the head, with acidic protons free to move, so another form may be lower. No barrier to forming the layer, or to its falling apart, was calculated. The energies leave out the entropy that a gas loses on binding, and any solvent, so they don't by themselves say which density forms. ", "face": {"name": "bare rutile GeO₂(110)", "made": "The slab was cut from the bulk crystal, with 4 trilayers, of which the lowest 2 are held. Its back is bare and relaxed. It keeps the lattice constants of r²SCAN+rVV10, and was relaxed again in each layer's own cell.", "caveat": "Binding on this face changes with the number of layers. On the bare slab, split water is bound about 0.1 eV (7%) more weakly than with five or six."}, "molecule": {"formula": "C₁₁H₅F₁₇O₂", "smiles": "OC(=O)CCC(F)(F)C(F)(F)C(F)(F)C(F)(F)C(F)(F)C(F)(F)C(F)(F)C(F)(F)F", "R": "1H,1H,2H,2H-perfluorodecyl"}, "equation": "R–COOH → RCOO* + H*", "notation": "* marks what is on the face, and a negative energy is downhill from the clean face and the gas. The H* is on one of the face's anions. A tilt is from the face's normal, and the thickness runs from the clean face's highest atom to each molecule's highest, both other than H, and is averaged over the cell's molecules. The change of work function is that of the vacuum level over the face, against that under the slab. It leaves out band bending.", "layers": [{"molecules_per_nm²": 3.74, "area_per_molecule_Å²": 26.8, "molecules_in_the_cell": 2, "k_points": "2×3", "energy_of_the_equation_per_molecule_eV": {"rev-vdW-DF2": -2.38, "r²SCAN+rVV10": -2.82, "optB88-vdW": -2.94, "BEEF-vdW": -2.15}, "energy_per_area_in_rev-vdW-DF2_eV_per_nm²": -8.9, "change_of_work_function_eV": {"rev-vdW-DF2": -1.26, "r²SCAN+rVV10": -1.32, "optB88-vdW": -1.25, "BEEF-vdW": -1.17}, "tilt_of_each_tail_degrees": [11, 4], "thickness_Å": 14.9, "gauche_bonds_within_the_cell's_tails": 1, "each_molecule's_bonds_to_the_face_Å": ["O–Ge 2.00, O–Ge 2.08", "O–Ge 1.93"], "packings_relaxed_with_the_potential": 479, "DFT's_other_packings_above_it_eV_per_molecule": [0.04, 0.05, 0.21]}, {"molecules_per_nm²": 2.8, "area_per_molecule_Å²": 35.7, "molecules_in_the_cell": 1, "k_points": "3×3", "energy_of_the_equation_per_molecule_eV": {"rev-vdW-DF2": -2.75, "r²SCAN+rVV10": -3.3, "optB88-vdW": -3.35, "BEEF-vdW": -2.49}, "energy_per_area_in_rev-vdW-DF2_eV_per_nm²": -7.7, "change_of_work_function_eV": {"rev-vdW-DF2": -1.19, "r²SCAN+rVV10": -1.25, "optB88-vdW": -1.18, "BEEF-vdW": -1.13}, "tilt_of_each_tail_degrees": [48], "thickness_Å": 11.0, "gauche_bonds_within_the_cell's_tails": 0, "each_molecule's_bonds_to_the_face_Å": ["O–Ge 1.98, O–Ge 2.05"], "packings_relaxed_with_the_potential": 227, "DFT's_other_packings_above_it_eV_per_molecule": [0.05, 0.12]}, {"molecules_per_nm²": 2.24, "area_per_molecule_Å²": 44.6, "molecules_in_the_cell": 2, "k_points": "2×2", "energy_of_the_equation_per_molecule_eV": {"rev-vdW-DF2": -2.76, "r²SCAN+rVV10": -3.27, "optB88-vdW": -3.24, "BEEF-vdW": -2.47}, "energy_per_area_in_rev-vdW-DF2_eV_per_nm²": -6.2, "change_of_work_function_eV": {"rev-vdW-DF2": -1.8, "r²SCAN+rVV10": -1.87, "optB88-vdW": -1.8, "BEEF-vdW": -1.74}, "tilt_of_each_tail_degrees": [55, 54], "thickness_Å": 10.5, "gauche_bonds_within_the_cell's_tails": 0, "each_molecule's_bonds_to_the_face_Å": ["O–Ge 1.99, O–Ge 2.01", "O–Ge 1.97, O–Ge 2.06"], "packings_relaxed_with_the_potential": 474, "DFT's_other_packings_above_it_eV_per_molecule": [0.01, 0.13]}], "between_the_densities": {"molecules_per_nm²_with_the_lowest_energy_per_molecule": {"rev-vdW-DF2": 2.24, "r²SCAN+rVV10": 2.8, "optB88-vdW": 2.8, "BEEF-vdW": 2.8}, "one_density_is_within_0.05_eV_of_the_lowest_in_every_method": true, "energy_of_each_added_molecule_eV": {"from 2.24 to 2.80 per nm²": {"rev-vdW-DF2": -2.7, "r²SCAN+rVV10": -3.4, "optB88-vdW": -3.8, "BEEF-vdW": -2.6}, "from 2.80 to 3.74 per nm²": {"rev-vdW-DF2": -1.3, "r²SCAN+rVV10": -1.4, "optB88-vdW": -1.7, "BEEF-vdW": -1.1}}, "note": "An added molecule's energy is a small difference between two layers, which magnifies their errors several times."}, "structure_of_one_layer": {"molecules_per_nm²": 3.74, "cell_Å": [[6.976, 5.041, 0.0], [-3.643, 5.041, 0.0], [0.0, 0.0, 48.0]], "atoms_Å": ["O 5.15 7.56 1.00 held", "Ge 6.97 5.04 2.46 held", "Ge -0.66 3.36 2.07 held", "O 0.48 1.78 2.16 held", "O -1.81 4.94 2.16 held", "O 5.15 7.56 3.44 held", "O 6.97 5.04 4.26 held", "Ge 5.15 7.56 5.28 held", "Ge 1.16 0.84 5.51 held", "O -1.38 4.35 5.39 held", "O 0.05 2.37 5.39 held", "O 6.97 5.04 6.68 held", "O 5.15 7.55 7.30", "Ge 6.98 5.04 8.63", "Ge -0.66 3.36 8.50", "O 0.45 1.81 8.58", "O -1.78 4.90 8.56", "O 5.14 7.56 9.76", "O 6.99 5.01 10.55", "Ge 5.18 7.56 11.65", "Ge 1.22 0.86 11.75", "O -1.37 4.33 11.64", "O 0.05 2.35 11.63", "O 6.96 5.06 13.02", "O 0.50 4.20 1.00 held", "Ge 2.32 1.68 2.46 held", "Ge 1.67 5.04 2.07 held", "O 2.81 3.46 2.16 held", "O 0.52 6.62 2.16 held", "O 0.50 4.20 3.44 held", "O 2.32 1.68 4.26 held", "Ge 0.50 4.20 5.28 held", "Ge 3.49 2.52 5.51 held", "O 0.95 6.03 5.39 held", "O 2.38 4.05 5.39 held", "O 2.32 1.68 6.68 held", "O 0.51 4.20 7.30", "Ge 2.33 1.68 8.62", "Ge 1.67 5.04 8.53", "O 2.79 3.50 8.57", "O 0.56 6.58 8.56", "O 0.50 4.21 9.76", "O 2.36 1.67 10.48", "Ge 0.51 4.18 11.67", "Ge 3.45 2.47 11.84", "O 0.97 5.99 11.82", "O 2.37 4.04 11.72", "O 2.30 1.65 12.98", "O 2.83 5.88 1.00 held", "Ge 4.65 3.36 2.46 held", "Ge 3.99 6.72 2.07 held", "O 5.13 5.14 2.16 held", "O 2.85 8.31 2.16 held", "O 2.83 5.88 3.44 held", "O 4.65 3.36 4.26 held", "Ge 2.83 5.88 5.28 held", "Ge 5.81 4.20 5.51 held", "O 3.28 7.71 5.39 held", "O 4.70 5.73 5.39 held", "O 4.65 3.36 6.68 held", "O 2.83 5.88 7.31", "Ge 4.65 3.35 8.64", "Ge 3.99 6.71 8.52", "O 5.11 5.17 8.60", "O 2.87 8.26 8.58", "O 2.83 5.89 9.80", "O 4.65 3.32 10.55", "Ge 2.84 5.85 11.74", "Ge 5.81 4.17 11.74", "O 3.32 7.69 11.85", "O 4.73 5.74 11.75", "O 4.66 3.36 13.00", "O -1.59 2.74 13.70", "C -0.58 3.33 14.24", "O 0.33 4.00 13.65", "C -0.38 3.15 15.72", "C -1.63 3.17 16.61", "C -2.17 4.56 16.87", "F -3.00 4.94 15.81", "F -1.17 5.51 16.92", "C -3.04 4.72 18.16", "F -3.78 5.87 18.06", "F -3.91 3.66 18.17", "C -2.25 4.79 19.51", "F -1.40 3.72 19.57", "F -1.52 5.94 19.50", "C -3.14 4.80 20.82", "F -3.79 6.00 20.86", "F -4.08 3.81 20.75", "C -2.30 4.59 22.13", "F -1.85 3.30 22.13", "F -1.24 5.44 22.11", "C -3.11 4.82 23.46", "F -3.59 6.10 23.47", "F -4.16 3.94 23.48", "C -2.27 4.62 24.77", "F -1.69 3.38 24.76", "F -1.29 5.57 24.80", "C -3.07 4.74 26.11", "F -3.78 5.89 26.16", "F -2.19 4.72 27.13", "F -3.92 3.69 26.25", "H 0.36 3.88 16.07", "H 0.09 2.15 15.82", "H -1.38 2.70 17.57", "H -2.44 2.58 16.16", "O 1.87 7.10 14.95", "C 2.54 6.05 14.77", "O 3.01 5.62 13.65", "C 2.90 5.13 15.93", "C 2.39 5.63 17.27", "C 2.64 4.63 18.39", "F 3.91 4.09 18.30", "F 1.75 3.57 18.31", "C 2.50 5.29 19.79", "F 3.54 6.18 19.92", "F 1.32 5.99 19.81", "C 2.52 4.34 21.04", "F 1.33 3.65 21.08", "F 3.54 3.44 20.90", "C 2.70 5.11 22.40", "F 4.00 5.53 22.49", "F 1.88 6.19 22.39", "C 2.38 4.25 23.67", "F 1.03 4.06 23.75", "F 3.00 3.03 23.54", "C 2.88 4.92 25.01", "F 4.22 4.74 25.11", "F 2.62 6.26 24.95", "C 2.20 4.34 26.29", "F 0.94 4.86 26.40", "F 2.11 2.98 26.19", "C 2.96 4.67 27.62", "F 4.10 3.94 27.71", "F 2.16 4.35 28.67", "F 3.26 5.98 27.68", "H 4.00 5.03 15.93", "H 2.52 4.13 15.67", "H 1.31 5.84 17.24", "H 2.88 6.57 17.55", "H 5.06 2.79 13.82", "H 7.40 4.47 13.67"]}, "run_times": ["rev-vdW-DF2 relaxation of a molecule in VASP, with the learned potential PET-MAD-S choosing the steps, 2 runs (35 atoms): 858 to 1,319 s each on 32 vCPUs (AMD EPYC).", "single points of a molecule in VASP, in rev-vdW-DF2, optB88-vdW, BEEF-vdW (35 atoms): 770 s on 32 vCPUs (Intel Xeon).", "single points of a molecule in VASP, in r²SCAN+rVV10 (35 atoms): 726 s on 32 vCPUs (AMD EPYC).", "search over packings with the learned potential PET-MAD-S and D3, 12 runs (94 to 190 atoms): 839 to 2,847 s each on 32 vCPUs (AMD EPYC, Intel Xeon).", "rev-vdW-DF2 relaxation in VASP, with the learned potential PET-MAD-S choosing the steps, 16 runs (72 to 190 atoms): 553 to 2,840 s each on 32 vCPUs (AMD EPYC, Intel Xeon).", "single points in VASP, in rev-vdW-DF2, optB88-vdW, BEEF-vdW, 5 runs (72 to 190 atoms): 714 to 6,692 s each on 32 vCPUs (AMD EPYC, Intel Xeon).", "single points in VASP, in r²SCAN+rVV10, 6 runs (48 to 190 atoms): 762 to 3,852 s each on 32 vCPUs (AMD EPYC, Intel Xeon).", "single points in VASP, in rev-vdW-DF2, with spin, 3 runs (83 to 190 atoms): 773 to 2,495 s each on 32 vCPUs (AMD EPYC, Intel Xeon).", "search over packings with the learned potential PET-MAD-S and D3, 6 runs (59 to 83 atoms): 228 to 441 s each on 16 vCPUs (AMD EPYC, Intel Xeon).", "rev-vdW-DF2 relaxation in VASP, with the learned potential PET-MAD-S choosing the steps, 3 runs (48 atoms): 710 to 1,303 s each on 16 vCPUs (AMD EPYC).", "single points in VASP, in rev-vdW-DF2, optB88-vdW, BEEF-vdW (48 atoms): 1,106 s on 16 vCPUs (AMD EPYC)."]}